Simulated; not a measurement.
{"formula": "TiMnGe", "space_group": "P-62m", "property": "magnetic ground state among collinear orders", "method": {"name": "r²SCAN", "program": "dft", "known_error": "On metals of V to Ni other than oxides and halides in our tests, it told rightly whether a magnet has a net moment or is an antiferromagnet in 82 of 96, made strong magnets' net moments 14% too large on average, and gave moments to 13 of 22 that have no magnetic order. Its competing phases and elements may have used any of our builds. Put on one zero, their energies agreed within 0.13 meV per atom in nine of ten, but about one magnetic run in fifty ended in another state."}, "notes": ["The moments are spins alone, and a site's is that within a sphere whose radius is about 0.4 of its atom's shortest bond.", "A label such as Ge1 counts that element's sites, in the structure's order.", "The polarisation is averaged over about 0.1 eV.", "Moments that are too large can reverse the polarisation's sign, as they do in iron.", "In our tests r²SCAN made most magnetic metals' net moments too large, a few by over half. A weak moment can be several times too large, and even a large one may not be real.", "r²SCAN's large moments on Mn made several metals' volumes over 5% too large in our tests."], "caution": "Some of these results are doubtful; see the notes after them.", "structure": {"cell": {"a": 6.621, "c": 3.616}, "sites": [["Ti", "3f", 0.4133, 0, 0], ["Mn", "3g", 0.7465, 0, 0.5], ["Ge", "1a", 0, 0, 0], ["Ge", "2d", "1/3", "2/3", 0.5]], "relaxed_in": "r²SCAN", "starting_structure": "a guess, made by putting other elements into another crystal's structure, and relaxing or resizing it with learned potentials"}, "values": {"magnetic_order": "ferrimagnetic", "kind_of_order_is_decided_in_this_method": true, "net_moment_μB_per_formula_unit": 2.59, "magnetisation_T": 0.66, "site_moments_μB": {"Ti": -0.68, "Mn": 3.38, "Ge1": -0.08}, "spin_polarisation_at_fermi_level_percent": 22, "list_of_orders": [{"order": "parallel spins on Mn with Ti opposed", "energy_meV_per_magnetic_atom": 0}, {"order": "spins opposed in none of the Mn–Mn pairs at 2.91 Å, none at 3.62 Å and 2/3 at 4.35 Å", "energy_meV_per_magnetic_atom": 130}, {"order": "spins opposed in none of the Mn–Mn pairs at 2.91 Å, half at 3.62 Å and none at 4.35 Å", "energy_meV_per_magnetic_atom": 132}, {"order": "spins opposed in 2/3 of the Mn–Mn pairs at 2.91 Å, none at 3.62 Å and 1/3 at 4.35 Å", "energy_meV_per_magnetic_atom": 144}]}, "ground_state": {"method": "r²SCAN", "program": "dft", "energy_above_hull_meV_per_atom": 0}, "notes_on_the_results": {"notes": ["By their coarse meshes of k-points, the list's energies can be several meV off.", "Learned potentials relaxed some other structures of this formula and put them higher, and DFT didn't calculate them, so one may still be lower.", "This is the lowest state found from 11 collinear starts. The list's distances and energies, per Mn, are from rougher runs with fewer k-points, on the structure relaxed from parallel spins. With the two compared states relaxed and with the full k-points, the best other state whose large spins aren't parallel lies 118 meV per Mn higher. The list leaves out further states, from +205 up."]}}